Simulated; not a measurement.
{"property": "binding of a point defect to a dislocation", "host": "Ru", "host_structure": "hcp", "dislocation": "prismatic ⟨a⟩ edge dislocation", "burgers_vector": "1/3⟨11-20⟩, 2.69 Å long", "line": "[0001]", "glide_plane": "{1-100}", "defect": "Ti in place of Ru", "series": ["Substitutes for Ru, and its vacancy, at the prismatic ⟨a⟩ edge dislocation in Ru, by defect", "Ti in place of Ru at the dislocations of Ru, by dislocation", "Substitutional Ti at the prismatic ⟨a⟩ edge dislocation in hcp elements, by host"], "definition": "The defect's energy in the perfect crystal less that at its best place found at the core, each over the same cell without it, so that a positive value means attraction. The defect is defined by the atoms added and removed, and may take any shape.", "cell": "A periodic cell of 648 atoms, 8.5 Å long along the line, has two straight dislocations of opposite sign. Each lies 21 Å from the nearest other, and the cell was strained to cancel its mean normal stresses across the line, which leaves shear stresses of up to 0.3 GPa. Like dislocations repeat every 37 Å on a glide plane, which makes a split or spread core narrower than a lone one. One dislocation takes the defect.", "method": "Plane-wave PAW DFT in our DFT code, at 0 K, with no vibrations or spin–orbit coupling. Every run has a cutoff of 330 eV (the middle of its fade, and below the program's default for many elements), with our DFT code's larger frozen core for Ru, and Gaussian smearing of 0.25 eV. PBEsol relaxed the structures, at its own lattice. The values in r²SCAN and RPBE are single points on those, scaled to each one's own volume. Each supercell's energy follows our DFT code's search for lower electronic states, magnetic ones included. The reference is a perfect supercell of 256 atoms with the same length along the line. Forces are under 0.02 eV/Å, with the atoms over 11 Å across the line from the defect held, on a 1×1×2 k-mesh that is shifted by a quarter step. Half-shifted meshes of 2×2×7 and 3×3×7 in the two cells, run from the same moments with no new search, change PBEsol's binding by -0.10 eV, which is added to each method's value. They also decide between places within 0.08 eV.", "search": "At the core the learned potential PET-MAD made 47 relaxations, from unlike sites and from random leaps. DFT relaxed 5 structures: the lowest of those and some sites picked for their strain or bonding. The perfect crystal was searched likewise, with 1 in DFT.", "known_errors": "This kind of calculation narrowly missed its check against measurements. r²SCAN gave 9 of 13 bindings within a factor of 1.5 (median error 18%), while H in Al, N in Fe, O in Ta and Ag in Al were 36 to 70% too weak. Differences between like cases had 13 of 16 signs right, but a median error of 53%, where 50% was allowed. That covers only the hosts Al, Fe, Ni, Cu, Ag, Ta and W. In a test with embedded-atom potentials, this cell bound a vacancy 27% more strongly in Mg and 57% more strongly in Zr than a cell over twice as wide. In 5 DFT repeats, a line at least half as long again changed the binding by 0.015 eV (3%) on average. In 11 random cases, a search twice as wide and from another seed changed none by over 0.03 eV (3%). On nine bindings in Al, Cu, Mo and W, eight of them in smaller cells, r²SCAN in VASP differed by 0.012 eV (2%) on average, and by at most 0.035 eV (9%). On 27 in Al, Nb and Ta it differed by 0.029 eV (4%) on average, and most for Fe, whose moments differed too: by 0.12 eV (14%) in Ta, and by 0.23 eV in Nb, where our DFT code found no binding. In 58 tests of r²SCAN, PBEsol and RPBE on small cells, these settings gave forces within 0.5% of those at 600 eV with the default cores.", "binding_energy_eV": {"PBEsol": 1.15, "r²SCAN": 1.15, "RPBE": 1.07}, "agreement": "All find attraction. They span 0.08 eV, or 7% of their mean size.", "by_place": {"about": "PBEsol's binding at each unlike place that it relaxed, on the relaxations' mesh, plus the finer meshes' change of the best place's binding. So the other rows can be 0.1 eV off.", "columns": ["x from the core's middle (Å)", "y", "the clean site's volume (% over the crystal's)", "nearest atoms", "binding (eV)"], "rows": [[-1.0, 1.3, 21.2, "12 Ru at 2.62–3.27 Å", 1.15], [2.1, 1.3, 13.3, "12 Ru at 2.58–3.11 Å", 0.88], [0.6, 2.0, 11.1, "9 Ru at 2.43–2.92 Å", 0.82], [16.1, 0.2, 0.0, "12 Ru at 2.65–2.71 Å", 0.0, "between the dislocations"], [0.5, -3.7, -5.0, "12 Ru at 2.58–2.68 Å", -0.08]]}, "structures_in_PBEsol": {"about": "Of the main states. Atoms are given in Å from the guest, with z along the line, and at the core y normal to {1-100}. The crystal's nearest neighbours are 2.66 Å apart. A Löwdin charge depends on its basis, and suits only a comparison of the two places.", "clean_core": {"atoms_unlike_the_crystal's_by_common_neighbour_analysis_in_4.25_ang_of_line": {"bcc": 1, "other": 9}}, "at_the_core": {"ang_from_the_core's_middle": 1.6, "side": "away from the extra half-plane (stretched)", "clean_site's_Voronoi_volume_percent_over_the_crystal's": 21.2, "nearest_atoms": "12 Ru at 2.62–3.27 Å", "ang_off_its_site": 0.2, "host_atoms_that_moved_over_0.3_bonds": 0, "Lowdin_charge_e": 0.41, "moment_added_to_the_cell_muB": 0.0, "atoms": ["Ti 0.00 0.00 0.00", "Ru 0.11 -2.62 0.00", "Ru -1.60 2.12 0.00", "Ru 1.71 2.06 0.00", "Ru -1.76 0.63 -2.14", "Ru -1.76 0.63 2.14", "Ru 1.84 0.60 2.14", "Ru 1.84 0.60 -2.14", "Ru -1.09 -1.75 -2.16", "Ru -1.09 -1.75 2.16", "Ru 1.34 -1.71 -2.13", "Ru 1.34 -1.71 2.13", "Ru -3.26 -0.11 0.00", "Ru 0.06 2.67 -2.10", "Ru 0.06 2.67 2.10", "Ru 3.43 -0.15 0.00", "Ru -2.39 -2.55 0.00", "Ru 2.62 -2.59 0.00"]}, "in_the_perfect_crystal": {"nearest_atoms": "12 Ru at 2.64–2.71 Å", "ang_off_its_site": 0.0, "host_atoms_that_moved_over_0.3_bonds": 0, "Lowdin_charge_e": 0.34, "moment_added_to_the_cell_muB": 0.0, "atoms": ["Ti 0.00 0.00 0.00", "Ru -1.35 -0.78 -2.14", "Ru -1.35 -0.78 2.14", "Ru 1.36 -0.78 -2.14", "Ru 0.01 1.57 -2.14", "Ru 1.36 -0.78 2.14", "Ru 0.01 1.56 2.14", "Ru 1.35 -2.35 0.00", "Ru -1.36 2.34 0.00", "Ru -1.35 -2.35 0.00", "Ru -2.71 0.01 0.00", "Ru 1.36 2.34 0.00", "Ru 2.71 0.01 0.00", "Ru 0.01 -3.10 -2.12", "Ru -2.68 1.55 -2.12", "Ru 0.01 -3.10 2.12", "Ru -2.68 1.55 2.12", "Ru 2.69 1.55 -2.12", "Ru 2.69 1.55 2.12"]}}, "run_times": ["PBEsol relaxation of the host alone in the dipole's cell, with a search for lower electronic states, in our DFT code (648 atoms): 195 s on one H200.", "a search of a defect's sites and shapes, with the learned potential PET-MAD, 2 runs (256 to 648 atoms): 130 to 159 s each on 16 vCPUs (AMD EPYC, Intel Xeon).", "PBEsol relaxation of the defect in the dipole's cell, with a search for lower electronic states, in our DFT code, 5 runs (648 atoms): 155 to 163 s each on one H200.", "PBEsol single point of the host alone in the dipole's cell, on a finer mesh, in our DFT code (648 atoms): 81 s on one H200.", "PBEsol single point of the defect in the dipole's cell, on a finer mesh, in our DFT code (648 atoms): 86 s on one H200.", "r²SCAN single point of the defect in the dipole's cell, with a search for lower electronic states, in our DFT code (648 atoms): 278 s on one H200.", "r²SCAN single point of the host alone in the dipole's cell, with a search for lower electronic states, in our DFT code (648 atoms): 259 s on one H200.", "RPBE single point of the defect in the dipole's cell, with a search for lower electronic states, in our DFT code (648 atoms): 149 s on one H200.", "RPBE single point of the host alone in the dipole's cell, with a search for lower electronic states, in our DFT code (648 atoms): 136 s on one H200.", "PBEsol relaxation of the host alone in the perfect supercell, with a search for lower electronic states, in our DFT code (256 atoms): 602 s on 16 vCPUs (AMD EPYC).", "PBEsol relaxation of the defect in the perfect supercell, with a search for lower electronic states, in our DFT code (256 atoms): 680 s on 16 vCPUs (AMD EPYC).", "PBEsol single point of the host alone in the perfect supercell, on a finer mesh, in our DFT code (256 atoms): 25 s on one H200.", "PBEsol single point of the defect in the perfect supercell, on a finer mesh, in our DFT code (256 atoms): 32 s on one H200.", "r²SCAN single point of the defect in the perfect supercell, with a search for lower electronic states, in our DFT code (256 atoms): 1,101 s on 16 vCPUs (AMD EPYC).", "r²SCAN single point of the host alone in the perfect supercell, with a search for lower electronic states, in our DFT code (256 atoms): 907 s on 16 vCPUs (AMD EPYC).", "RPBE single point of the defect in the perfect supercell, with a search for lower electronic states, in our DFT code (256 atoms): 744 s on 16 vCPUs (AMD EPYC).", "RPBE single point of the host alone in the perfect supercell, with a search for lower electronic states, in our DFT code (256 atoms): 582 s on 16 vCPUs (AMD EPYC)."]}